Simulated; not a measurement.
{"material": "amorphous As₅₇Te₃₈.₇Se₄.₃", "family": "chalcogenide glasses", "design": {"Ge": 0, "As": 57, "Sb": 0, "Si": 0, "Ga": 0, "chalcogens": {"Te": 90, "Se": 10}}, "nominal_atomic_percent": {"As": 57, "Te": 38.7, "Se": 4.3}, "method": "One small cell of this glass, which a learned potential quenched from the melt. r²SCAN-D3 in the DFT code relaxed the atoms without spin, in a cell whose volume the potential had set, and HSE06 was run on the result. A gap lies between a cell's highest filled and lowest empty levels at Γ. The gap without tail states leaves about four orbitals per hundred atoms out of each band. The formation energy is from the elements' crystals, with no correction. The quench is many orders of magnitude faster than any real melt's, and the glass has no hydrogen or pores, so a deposited film may be denser or lighter. This composition may crystallise or unmix when it is really melted. In tests r²SCAN-D3 lowered the potential's resting cells by 20 to 75 meV/atom, so the potential's structures are approximate.", "check_against_measurements": "None of these values has been checked against measurements.", "atoms_in_the_cell": {"As": 46, "Se": 4, "Te": 31}, "shows_crystalline_order": false, "formation_energy_ev_per_atom": 0.101, "r2scan_gap_ev": 0.529, "r2scan_gap_without_tail_states_ev": 1.083, "hse06_gap_ev": 0.783, "hse06_gap_without_tail_states_ev": 1.431, "relaxation": {"converged": true, "steps": 9, "energy_change_ev": -1.715, "largest_force_left_ev_per_angstrom": 0.054}, "structure_from_the_learned_potential": {"cubic_cell_side_angstrom": 13.56, "positions_angstrom": {"As": [[3.731, 13.475, 5.788], [2.824, 4.358, 13.351], [13.441, 0.652, 9.574], [1.742, 0.87, 4.668], [8.455, 2.984, 12.881], [5.35, 4.381, 2.625], [9.263, 2.363, 10.598], [10.494, 10.486, 12.714], [11.574, 8.403, 13.557], [4.754, 3.256, 6.461], [11.717, 12.286, 9.408], [11.549, 11.134, 5.865], [4.863, 12.712, 9.954], [13.34, 5.694, 11.936], [6.476, 11.427, 11.357], [9.592, 4.141, 2.674], [10.754, 13.061, 7.26], [1.975, 7.801, 0.68], [3.355, 6.583, 5.164], [10.016, 5.794, 5.635], [13.457, 10.649, 8.764], [9.518, 0.036, 11.397], [2.24, 6.002, 11.532], [2.699, 12.279, 11.126], [4.178, 7.824, 1.873], [6.486, 4.787, 10.163], [4.295, 11.531, 2.823], [10.092, 13.515, 1.182], [8.137, 12.352, 9.759], [6.924, 2.352, 9.708], [0.087, 9.845, 11.12], [12.144, 7.778, 11.231], [6.019, 11.323, 6.321], [9.484, 10.602, 4.615], [8.764, 5.697, 10.679], [9.72, 6.745, 0.25], [8.03, 0.569, 13.322], [1.867, 11.532, 2.18], [1.087, 11.999, 4.484], [5.458, 1.436, 4.879], [4.539, 10.789, 8.301], [1.115, 6.965, 8.3], [6.947, 5.533, 7.807], [1.554, 12.514, 8.913], [0.853, 4.477, 8.237], [8.452, 7.283, 8.803]], "Se": [[12.343, 12.333, 3.924], [9.322, 11.228, 1.135], [7.405, 3.08, 2.473], [8.181, 7.531, 12.139]], "Te": [[1.258, 2.284, 12.445], [12.471, 4.887, 5.214], [12.822, 11.743, 12.797], [10.804, 3.255, 0.452], [10.805, 7.29, 7.635], [7.946, 9.532, 6.453], [5.978, 9.294, 9.913], [3.475, 1.431, 7.929], [12.727, 1.213, 7.115], [5.538, 1.514, 11.766], [5.115, 10.022, 0.819], [4.273, 9.832, 4.806], [12.375, 4.354, 9.909], [2.549, 4.042, 5.257], [10.8, 2.347, 4.216], [5.922, 6.03, 4.598], [8.767, 3.808, 6.981], [7.243, 0.414, 6.506], [2.88, 1.258, 2.346], [1.332, 5.445, 1.652], [3.692, 7.091, 7.724], [0.171, 7.433, 5.883], [10.637, 8.381, 3.682], [2.857, 4.008, 9.877], [8.373, 7.645, 2.326], [0.301, 1.579, 1.353], [5.515, 5.991, 0.499], [9.036, 0.226, 3.576], [9.735, 10.247, 9.687], [2.697, 9.645, 11.247], [0.917, 9.116, 2.678]]}}, "structure_relaxed_by_dft": {"cubic_cell_side_angstrom": 13.56, "positions_angstrom": {"As": [[3.848, 13.475, 5.774], [2.831, 4.213, 13.338], [0.025, 0.627, 9.514], [1.893, 0.612, 4.46], [8.181, 2.903, 13.021], [5.528, 4.387, 2.549], [8.915, 2.577, 10.646], [10.486, 10.374, 12.674], [11.621, 8.423, 0.099], [4.704, 3.212, 6.676], [11.735, 12.398, 9.565], [11.64, 11.137, 5.789], [4.792, 12.92, 9.96], [13.309, 5.656, 11.979], [6.367, 11.66, 11.454], [9.722, 4.065, 2.636], [10.833, 12.994, 7.292], [2.178, 7.62, 0.617], [3.519, 6.502, 5.026], [9.89, 5.821, 5.706], [13.317, 10.573, 8.95], [9.378, 0.23, 11.296], [2.199, 5.923, 11.57], [2.699, 12.17, 11.06], [4.34, 7.747, 1.806], [6.311, 5.064, 10.138], [4.354, 11.399, 2.907], [10.173, 13.391, 1.023], [7.989, 12.465, 9.763], [6.509, 2.58, 9.983], [0.133, 9.869, 11.267], [12.211, 7.845, 11.325], [6.076, 11.468, 6.267], [9.525, 10.592, 4.595], [8.639, 5.823, 10.704], [9.685, 6.842, 0.165], [8.057, 0.452, 13.395], [2.008, 11.45, 2.052], [1.142, 11.782, 4.344], [5.53, 1.565, 5.003], [4.524, 11.022, 8.223], [1.167, 6.908, 8.203], [6.965, 5.375, 7.733], [1.524, 12.365, 8.851], [0.803, 4.429, 8.184], [8.267, 7.237, 8.756]], "Se": [[12.402, 12.344, 3.85], [9.208, 11.137, 0.979], [7.517, 2.998, 2.577], [8.2, 7.753, 12.096]], "Te": [[1.083, 2.38, 12.484], [12.381, 4.954, 5.289], [12.667, 11.853, 12.856], [10.756, 3.214, 0.327], [10.61, 7.447, 7.639], [8.17, 9.859, 6.804], [5.715, 9.506, 10.049], [3.189, 1.37, 7.891], [12.882, 1.087, 7.054], [5.346, 1.954, 12.203], [5.323, 9.977, 0.898], [4.146, 9.776, 4.921], [12.338, 4.459, 9.893], [2.674, 4.0, 5.225], [10.851, 2.141, 4.089], [6.104, 5.839, 4.678], [8.897, 3.694, 7.062], [7.393, 0.578, 6.531], [2.858, 0.962, 2.065], [1.506, 5.373, 1.768], [3.732, 7.087, 7.616], [0.249, 7.252, 5.716], [10.659, 8.427, 3.715], [2.692, 3.88, 9.909], [8.371, 7.587, 2.334], [0.192, 1.734, 1.452], [5.9, 6.035, 0.522], [9.11, 0.129, 3.484], [9.548, 10.372, 9.495], [2.865, 9.507, 11.035], [1.038, 9.0, 2.529]]}}, "run_times": ["a learned potential's quench at 0.5 K/ps in LAMMPS, 4 melts to a run, 4 runs (400 atoms): 6,192 to 6,253 s each on 4 vCPUs (AMD EPYC).", "a learned potential's quench of 6 small cells in LAMMPS (80 atoms): 255 s on 4 vCPUs (Intel Xeon).", "r²SCAN-D3 relaxation, 6 runs (80 to 81 atoms): 163 to 577 s each on 16 vCPUs (AMD EPYC, Intel Xeon).", "r²SCAN-D3 single point, 6 runs (80 to 81 atoms): 10 to 24 s each on 16 vCPUs (AMD EPYC).", "HSE06 single point, 6 runs (80 to 81 atoms): 35 to 74 s each on 16 vCPUs (AMD EPYC, Intel Xeon)."]}